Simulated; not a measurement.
{"series": "Local modes of v_Ga–H_i in wurtzite GaN, by charge", "what_changes": "the charge", "about": "These values are gathered from the members' own records, and the series may have further members that aren't given here. A pair of members is compared in the methods that have both. The methods disagree on it if two put it in opposite orders, each by more than any stated margin, and it's otherwise too close to tell if one is within that margin. Signs are counted likewise. A percentage is null where the mean size is within the margin. Agreement between methods doesn't show that they're right.", "quantities": [{"quantity": "the harmonic wavenumber of the highest local vibrational mode of the defect's light atoms and their neighbours, in cm⁻¹", "methods_and_checks": ["Plane-wave PAW DFT in VASP, by finite displacements, in cells of 64 to 224 sites. Each method relaxes the defect itself, on one fixed lattice. A mode counts as local only outside the host's phonon bands, so a defect with none may still vibrate faster than one whose mode lies in a gap between them. Another method's value is for the mode that is highest in r²SCAN, though it may not be that method's own highest. It's r²SCAN's value times their ratio, which may be from a smaller cell or fewer k-points. A small v is a vacancy. For modes of H, r²SCAN passed a check against 43 measured lines, mostly stretches, in Si, Ge, III–V and II–VI compounds and oxides. Taking the anharmonic fundamental where one is given, it was 3.3% off on average and 12% at worst, and its changes between defects in one host were 15% off, with the right sign in all 61 that were over 3%. Ten of those stretches have only a harmonic value, which was 5% too high on average. With the same anharmonic shifts, HSE06 was about 4% off (mostly too high), PBEsol 6% (mostly too low) and RPBE 3%."], "members": [{"member": "-2", "note": "In r²SCAN it lies 336% above the host's phonon bands. The light atom with the largest share is H (93%), which is nearest to N at 1.03 Å.", "r²SCAN": 3238.0, "HSE06": 3302.0, "PBEsol": 3098.0, "RPBE": 3181.0}, {"member": "-1", "note": "In r²SCAN it lies 342% above the host's phonon bands. The light atom with the largest share is H (93%), which is nearest to N at 1.03 Å.", "r²SCAN": 3278.0, "HSE06": 3329.0}], "agreement": {"margin": 10.0, "all methods": {"on_each_member's_sign": {"agree": 2, "disagree": 0}, "on_each_pair's_order": {"agree": 1, "disagree": 0}}, "HSE06 against r²SCAN": {"on_each_member's_sign": {"agree": 2, "disagree": 0}, "on_each_pair's_order": {"agree": 1, "disagree": 0}, "mean_difference": 57.5, "mean_absolute_difference_as_percent_of_the_mean_size": 1.8, "mean_absolute_difference_in_changes_between_members_as_percent_of_their_mean_size": 32.5}}}]}